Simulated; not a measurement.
{"formula": "Ba3GdRe2O9", "space_group": "P6_3/mmc", "property": "phonon spectrum", "method": {"name": "harmonic phonons by finite displacements in r²SCAN", "program": "The DFT code for the forces and phonopy 4.13 for the interpolation, with our own scripts for the force constants and sums", "known_error": "In our tests on crystals that r²SCAN makes magnetic metals, the highest optical frequency at Γ, without any longitudinal shift, was typically 4% from the measured one and at worst 19% (12 crystals), but it gave a stable ferromagnet (hcp Co) a large imaginary mode in two programs."}, "notes": ["The force constants are from frozen waves at 4 distinct wavevectors, on a superlattice that is at least 11 Å across.", "The electrons are smeared by 0.15 eV, which weakens any anomaly that comes from the Fermi surface.", "The sums over the modes are given whether or not the crystal survives to each temperature, and leave out anharmonicity, thermal expansion, the electrons' part and the spins' part.", "The k-points can move a metal's low modes far: in our tests a denser mesh raised one by half in one metal, and made a large imaginary one real in another.", "An instability that the Fermi surface causes between the calculated wavevectors could be missed, as could a weak one to a uniform strain.", "The Debye temperature is that of a Debye spectrum with the same mean frequency, and can lie far from the usual one, which rests on the sound waves.", "The dispersion's lines are in the reciprocal axes of the conventional cell, and run from Γ up to the wave that doubles the primitive cell. A point with * is interpolated, which is least sure for the lowest branches, and can make a real mode imaginary.", "The values leave out spin–orbit coupling.", "The remaining notes are on the crystal's structure and ground state.", "Without a U, r²SCAN can turn an insulating oxide or halide with moments into a metal.", "The magnetic orders were compared without spin–orbit coupling, which is strong on Re, and can change which is lowest.", "r²SCAN can give a metal moments that are too large, or that the real one lacks, and can choose the wrong order."], "caution": "Some of these results are doubtful; see the notes after them.", "values": {"has_imaginary_modes": false, "highest_frequency_cm-1": 798, "optical_frequencies_at_gamma_cm-1": [43, 52, 52, 56, 56, 65, 73, 73, 74, 82, 84, 84, 86, 95, 95, 95, 95, 97, 97, 100, 102, 102, 104, 107, 114, 114, 118, 136, 136, 142, 142, 142, 162, 176, 176, 178, 185, 185, 193, 216, 223, 223, 232, 237, 237, 249, 249, 258, 258, 265, 270, 270, 270, 290, 290, 294, 306, 306, 322, 322, 332, 346, 348, 367, 385, 400, 400, 404, 404, 538, 538, 538, 538, 540, 550, 553, 553, 571, 571, 576, 582, 582, 597, 597, 608, 779, 798], "frequencies_at_zone_boundary_cm-1": {"A": [31, 31, 31, 31, 52, 52, 63, 63, 63, 63, 72, 72, 84, 84, 85, 85, 93, 93, 93, 93, 95, 95, 95, 95, 106, 106, 107, 107, 107, 107, 140, 140, 140, 140, 168, 168, 180, 180, 181, 181, 181, 181, 223, 223, 230, 230, 230, 230, 253, 253, 253, 253, 268, 268, 279, 279, 279, 279, 308, 308, 316, 316, 316, 316, 354, 354, 374, 374, 402, 402, 402, 402, 538, 538, 538, 538, 544, 544, 559, 559, 559, 559, 592, 592, 592, 592, 593, 593, 789, 789], "M": [54, 64, 66, 67, 69, 70, 71, 73, 76, 81, 82, 83, 84, 86, 86, 90, 94, 94, 95, 96, 96, 98, 101, 104, 111, 112, 118, 119, 130, 132, 141, 147, 148, 149, 154, 160, 168, 169, 179, 185, 205, 209, 210, 216, 218, 232, 233, 239, 244, 254, 258, 263, 267, 270, 271, 292, 296, 298, 304, 306, 308, 316, 318, 320, 354, 361, 362, 362, 404, 406, 424, 434, 505, 506, 538, 538, 539, 539, 550, 556, 556, 563, 572, 573, 578, 591, 605, 611, 747, 759], "L": [59, 59, 68, 68, 70, 70, 73, 73, 79, 79, 82, 82, 83, 83, 90, 90, 94, 94, 98, 98, 100, 100, 101, 101, 109, 109, 118, 118, 135, 135, 140, 140, 153, 153, 157, 157, 170, 170, 172, 172, 207, 207, 212, 212, 229, 229, 239, 239, 251, 251, 253, 253, 272, 272, 284, 284, 295, 295, 301, 301, 309, 309, 330, 330, 352, 352, 364, 364, 405, 405, 429, 429, 505, 505, 538, 538, 539, 539, 553, 553, 561, 561, 571, 571, 586, 586, 608, 608, 753, 753]}, "dispersion_cm-1": {"(ζ, 0, 0)": {"ζ = 0": [0, 0, 0, 43, 52, 52, 56, 56, 65, 73, 73, 74, 82, 84, 84, 87, 95, 95, 95, 95, 97, 97, 100, 102, 102, 104, 107, 114, 114, 118, 136, 136, 142, 142, 142, 162, 176, 176, 178, 185, 185, 193, 216, 223, 223, 232, 237, 237, 249, 249, 258, 258, 265, 270, 270, 270, 290, 290, 294, 306, 306, 322, 322, 332, 346, 348, 367, 385, 400, 400, 404, 404, 538, 538, 538, 538, 540, 550, 553, 553, 571, 571, 576, 582, 582, 597, 597, 608, 779, 798], "ζ = 1/4*": [40, 43, 54, 56, 61, 66, 67, 75, 78, 81, 82, 83, 83, 86, 88, 89, 92, 92, 94, 96, 96, 100, 100, 104, 106, 106, 110, 115, 119, 120, 128, 135, 146, 152, 158, 162, 166, 177, 180, 181, 191, 202, 206, 225, 227, 229, 233, 237, 240, 244, 259, 270, 272, 276, 283, 283, 284, 291, 292, 298, 312, 315, 320, 333, 348, 348, 365, 379, 401, 405, 413, 420, 518, 519, 538, 539, 543, 547, 551, 553, 554, 571, 573, 578, 588, 594, 599, 609, 763, 778], "ζ = 1/2": [54, 64, 66, 67, 69, 70, 71, 73, 76, 81, 82, 83, 84, 86, 86, 90, 94, 94, 95, 96, 96, 98, 101, 104, 111, 112, 118, 119, 130, 132, 141, 147, 148, 149, 154, 160, 168, 169, 179, 185, 205, 209, 210, 216, 218, 232, 233, 239, 244, 254, 258, 263, 267, 270, 271, 292, 296, 298, 304, 306, 308, 316, 318, 320, 354, 361, 362, 362, 404, 406, 424, 434, 505, 506, 538, 538, 539, 539, 550, 556, 556, 563, 572, 573, 578, 591, 605, 611, 747, 759]}, "(ζ, ζ, 0)": {"ζ = 0": [0, 0, 0, 43, 52, 52, 56, 56, 65, 73, 73, 74, 82, 84, 84, 87, 95, 95, 95, 95, 97, 97, 100, 102, 102, 104, 107, 114, 114, 118, 136, 136, 142, 142, 142, 162, 176, 176, 178, 185, 185, 193, 216, 223, 223, 232, 237, 237, 249, 249, 258, 258, 265, 270, 270, 270, 290, 290, 294, 306, 306, 322, 322, 332, 346, 348, 367, 385, 400, 400, 404, 404, 538, 538, 538, 538, 540, 550, 553, 553, 571, 571, 576, 582, 582, 597, 597, 608, 779, 798], "ζ = 1/3*": [64, 64, 66, 66, 71, 72, 72, 72, 77, 77, 80, 82, 82, 85, 90, 91, 91, 97, 97, 98, 103, 107, 107, 108, 120, 120, 125, 126, 126, 132, 135, 135, 135, 158, 159, 159, 165, 177, 177, 182, 207, 207, 223, 223, 234, 234, 236, 240, 245, 245, 252, 266, 266, 271, 278, 291, 297, 297, 301, 303, 310, 310, 313, 313, 358, 358, 360, 360, 406, 408, 430, 430, 497, 497, 537, 537, 538, 538, 544, 548, 559, 570, 570, 580, 586, 586, 608, 608, 744, 755], "ζ = 1/2": [54, 64, 66, 67, 69, 70, 71, 73, 76, 81, 82, 83, 84, 86, 86, 90, 94, 94, 95, 96, 96, 98, 101, 104, 111, 112, 118, 119, 130, 132, 141, 147, 148, 149, 154, 160, 168, 169, 179, 185, 205, 209, 210, 216, 218, 232, 233, 239, 244, 254, 258, 263, 267, 270, 271, 292, 296, 298, 304, 306, 308, 316, 318, 320, 354, 361, 362, 362, 404, 406, 424, 434, 505, 506, 538, 538, 539, 539, 550, 556, 556, 563, 572, 573, 578, 591, 605, 611, 747, 759]}, "(0, 0, ζ)": {"ζ = 0": [0, 0, 0, 43, 52, 52, 56, 56, 65, 73, 73, 74, 82, 84, 84, 87, 95, 95, 95, 95, 97, 97, 100, 102, 102, 104, 107, 114, 114, 118, 136, 136, 142, 142, 142, 162, 176, 176, 178, 185, 185, 193, 216, 223, 223, 232, 237, 237, 249, 249, 258, 258, 265, 270, 270, 270, 290, 290, 294, 306, 306, 322, 322, 332, 346, 348, 367, 385, 400, 400, 404, 404, 538, 538, 538, 538, 540, 550, 553, 553, 571, 571, 576, 582, 582, 597, 597, 608, 779, 798], "ζ = 1/4*": [16, 16, 29, 45, 45, 52, 59, 59, 63, 69, 69, 76, 83, 86, 89, 89, 91, 94, 94, 96, 96, 96, 96, 102, 103, 103, 104, 108, 112, 112, 137, 137, 142, 142, 154, 168, 176, 177, 177, 184, 184, 190, 218, 225, 225, 229, 235, 235, 250, 250, 257, 257, 266, 270, 272, 272, 286, 286, 298, 310, 310, 320, 320, 322, 350, 353, 367, 381, 400, 400, 404, 404, 538, 538, 538, 538, 541, 548, 554, 554, 566, 566, 582, 586, 586, 596, 596, 604, 782, 795], "ζ = 1/2": [31, 31, 31, 31, 52, 52, 63, 63, 63, 63, 72, 72, 84, 84, 85, 85, 93, 93, 93, 93, 95, 95, 95, 95, 106, 106, 107, 107, 107, 107, 140, 140, 140, 140, 168, 168, 180, 180, 181, 181, 181, 181, 223, 223, 230, 230, 230, 230, 253, 253, 253, 253, 268, 268, 279, 279, 279, 279, 308, 308, 316, 316, 316, 316, 354, 354, 374, 374, 402, 402, 402, 402, 538, 538, 538, 538, 544, 544, 559, 559, 559, 559, 592, 592, 592, 592, 593, 593, 789, 789]}}, "density_of_states": {"bin_width_cm-1": 40, "percent_of_modes": [0, 11, 20, 7, 7, 9, 7, 9, 4, 2, 4, 0, 2, 8, 6, 2, 0, 0, 1, 1]}, "mean_frequency_cm-1": 268, "mean_frequency_by_element_cm-1": {"Ba": 88, "Gd": 149, "Re": 195, "O": 358}, "debye_temperature_of_the_mean_frequency_K": 514, "widest_gap_cm-1": 133, "branch_groups": [{"branches": 68, "range_cm-1": [0, 385], "kinetic_energy_percent": {"O": 48, "Ba": 26, "Re": 16}}, {"branches": 4, "range_cm-1": [400, 434], "kinetic_energy_percent": {"O": 100}}, {"branches": 16, "range_cm-1": [497, 611], "kinetic_energy_percent": {"O": 95}}, {"branches": 2, "range_cm-1": [744, 798], "kinetic_energy_percent": {"O": 97}}], "zero_point_energy_meV_per_atom": 49.9, "vibrational_free_energy_meV_per_atom": {"50 K": 49, "100 K": 46, "200 K": 31, "298 K": 7, "600 K": -105, "1000 K": -311}, "vibrational_entropy_J_per_K_mol_atoms": {"50 K": 3.0, "100 K": 9.1, "200 K": 19.4, "298 K": 27.3, "600 K": 43.1, "1000 K": 55.4}, "isochoric_heat_capacity_J_per_K_mol_atoms": {"50 K": 5.9, "100 K": 11.7, "200 K": 18.1, "298 K": 21.0, "600 K": 23.8, "1000 K": 24.5}, "isochoric_specific_heat_at_298_K_J_per_g_K": 0.29, "mean_on_site_force_constant_N_per_m": {"Ba": 72, "Gd": 229, "Re": 606, "O": 150}, "rms_displacement_along_one_axis_at_298_K_Å": {"Ba": 0.094, "Gd": 0.061, "Re": 0.058, "O": 0.107}, "rms_displacement_along_one_axis_at_0_K_Å": {"Ba": 0.039, "Gd": 0.029, "Re": 0.026, "O": 0.064}, "rms_displacement_by_axis_at_298_K_Å": {"Ba": {"c": 0.096, "perpendicular to c": 0.093}, "Gd": {"c": 0.058, "perpendicular to c": 0.063}, "Re": {"c": 0.055, "perpendicular to c": 0.059}, "O": {"c": 0.099, "perpendicular to c": 0.111}}}, "structure": {"cell": {"a": 5.974, "c": 14.462}, "sites": [["Ba", "2b", 0, 0, 0.25], ["Ba", "4f", "1/3", "2/3", 0.1017], ["Gd", "2a", 0, 0, 0], ["Re", "4f", "1/3", "2/3", 0.6652], ["O", "6h", 0.5054, 0.0108, 0.25], ["O", "12k", 0.1767, 0.3534, 0.5915]], "relaxed_in": "r²SCAN", "starting_structure": "a guess, made by putting other elements into another crystal's structure, and relaxing or resizing it with learned potentials"}, "ground_state": {"method": "r²SCAN", "program": "dft", "energy_above_hull_meV_per_atom": 10, "magnetic_order": "antiferromagnetic"}, "notes_on_the_results": {"notes": ["The zone's boundary is listed only where a wave doubles the cell. The softest mode there has 39% of its kinetic energy on Ba, 31% on Re, 15% on Gd and 14% on O, and moves the atoms mostly perpendicular to c.", "It's calculated as a metal, without LO–TO splitting, so if the real crystal has a gap, the top of each band of modes may be too low.", "The forces are those of its calculated antiferromagnetic order at 0 K.", "The remaining notes are on the crystal's structure and ground state.", "The Re ions lie on a symmetry axis and, by a rough count from the net moment, may have their d level partly filled, and no run started from a Jahn–Teller distortion that alternates from ion to ion. So r²SCAN could have missed a gap that needs such a distortion, or an order of the orbitals or charges.", "The ground state's Fermi level lies about 0.2 eV below a gap of about 0.6 eV, with 2 holes between them for every 30 atoms."]}, "run_times": {"this_property": ["r²SCAN single point, 50 runs (spin-polarised): from 62 s (30 atoms, 192 k-points) to 16 min (60 atoms, 96 k-points) on 16 vCPUs, summing to 5.3 h.", "phonopy, phonon spectrum and thermal properties from given force constants (30 atoms): 3 s on 4 vCPUs (AMD EPYC).", "phonopy, phonon density of states from given force constants (30 atoms): 2 s on 4 vCPUs (AMD EPYC).", "phonopy, phonon dispersion from given force constants (30 atoms): 2 s on 4 vCPUs (AMD EPYC).", "Together these used 85 vCPU-hours."]}}